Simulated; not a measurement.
{"formula": "Lu(NO3)(OH)2", "space_group": "P2_1", "property": "relaxed structure and formation energy", "method": {"name": "r²SCAN+rVV10", "program": "dft", "known_error": "On layered crystals in our tests, it missed measured formation enthalpies by 0.08 eV per atom and volumes by 1.9% on average. Its competing phases and elements may have used any of our builds. Put on one zero, their energies agreed within 0.13 meV per atom in nine of ten, but about one magnetic run in fifty ended in another state."}, "notes": ["A learned potential took the relaxation's first steps, and DFT finished it. No distortion of lower symmetry was looked for, except any that an order of spins or orbitals brings, so the crystal may be unstable against one.", "The hull is built from a list of measured and predicted phases of these elements, in the same method. Most of those were relaxed by a learned potential and then loosely by DFT, which in a few left the potential's cell as it was.", "The formation energy leaves out zero-point energy, which matters with so much hydrogen.", "A label such as H1 counts that element's sites, in the structure's order.", "Our list of phases has no other structure of this formula, so none was compared.", "The gap in r²SCAN+rVV10 is typically 20 to 30% too narrow, by our tests."], "values": {"formation_energy_eV_per_atom": -1.656, "energy_above_hull_meV_per_atom": 0, "cohesive_energy_eV_per_atom": 4.8, "band_gap_eV": 4.12, "gap_is_direct": true, "least_direct_gap_eV": 4.12, "density_g_per_cm3": 5.42, "volume_Å3_per_atom": 9.23, "magnetic_order": "none", "dimensions_of_bonding": 2, "is_polar": true, "nearest_neighbours_Å": {"H–O": 0.97, "N–O": 1.21, "Lu–O": 2.26}, "neighbours": {"Lu": "9 O at 2.26 to 2.55 Å", "N": "3 O (1 at 1.21, 1 at 1.26 and 1 at 1.28 Å)", "H1": "1 O at 0.97 Å, facing 1 O at 2.47 Å (O–H···O 135°)", "H2": "1 O at 0.97 Å, facing 1 O at 1.91 Å (O–H···O 167°)", "O1 and O4": "1 H at 0.97 Å and 3 Lu at 2.26 to 2.40 Å", "O2": "1 N at 1.26 Å and 1 Lu at 2.42 Å", "O3": "1 N at 1.21 Å", "O5": "1 N at 1.28 Å and 2 Lu at 2.47 and 2.55 Å"}, "shortest_distances_of_other_pairs_Å": {"Lu–Lu": 3.54}, "lowest_mixture_of_other_formulas": [{"formula": "Lu4O(NO3)(OH)9", "space_group": "P2_1", "share_of_atoms": 0.545, "formation_energy_eV_per_atom": -2.095, "structure_is_by_analogy": true}, {"formula": "Lu(NO3)3", "space_group": "P2_1/c", "share_of_atoms": 0.306, "formation_energy_eV_per_atom": -1.055, "structure_is_by_analogy": true}, {"formula": "Lu(NO3)3·3H2O", "space_group": "R-3", "share_of_atoms": 0.148, "formation_energy_eV_per_atom": -1.098, "structure_is_by_analogy": true}], "energy_above_that_mixture_meV_per_atom": -27}, "structure": {"cell": {"a": 6.131, "b": 3.543, "c": 7.685, "beta": 95.65}, "sites": [["Lu", "2a", 0.2393, 0, 0.4121], ["N", "2a", 0.2781, 0.3493, 0.08], ["H", "2a", 0.0916, 0.0073, 0.7535], ["H", "2a", 0.3315, 0.4841, 0.6908], ["O", "2a", 0.017, 0.0103, 0.6366], ["O", "2a", 0.1455, 0.0866, 0.101], ["O", "2a", 0.311, 0.4693, 0.9369], ["O", "2a", 0.3763, 0.4934, 0.5739], ["O", "2a", 0.38, 0.4828, 0.2203]], "relaxed_in": "r²SCAN+rVV10", "before_relaxation": {"source": "a guess, made by putting other elements into another crystal's structure, and relaxing or resizing it with learned potentials", "space_group": "P2_1", "cell": {"a": 6.199, "b": 3.565, "c": 7.798, "beta": 95.81}, "sites": [["Lu", "2a", 0.2393, 0, 0.4139], ["N", "2a", 0.2768, 0.3471, 0.0858], ["H", "2a", 0.0871, 0.0051, 0.7498], ["H", "2a", 0.3339, 0.4812, 0.6888], ["O", "2a", 0.0157, 0.0105, 0.6338], ["O", "2a", 0.1451, 0.0877, 0.1085], ["O", "2a", 0.3078, 0.462, 0.944], ["O", "2a", 0.3764, 0.492, 0.5735], ["O", "2a", 0.3796, 0.4801, 0.2233]]}}, "notes_on_the_results": {"notes": ["Through its 9 O, Lu shares faces with 2 Lu, edges with 4 Lu and 1 N, and a corner with 1 N. Through its 3 O, N shares an edge with 1 Lu, and a corner with 1 Lu.", "The strongest bonds, judged by their lengths, form layers, and the shortest contact between those is H–O at 1.91 Å. Between atoms other than H it is O–O at 2.82 Å.", "The formation energy is relative to hcp Lu (ferromagnetic in r²SCAN+rVV10, unlike the real metal; the moments lower that metal by about 25 meV per Lu atom), N₂ molecules, H₂ molecules and O₂ molecules.", "The relaxed crystal is itself among the listed phases, one built by analogy with a form of LaNH₂O₅.", "No moments survive from a start with parallel spins.", "The band gap is direct, at a point near k = (0.4, 0.36, −0.26). The conduction bands are as low at a point near k = (0.48, 0.33, −0.47), to within 0.01 eV. Here k is in the reciprocal axes of the conventional cell."]}, "run_times": {"relaxation_and_ground_state": ["The learned potential PET-MAD, first guess at the structure, which DFT may not use (18 atoms): 13 s on 4 vCPUs (AMD EPYC).", "r²SCAN+rVV10 single point (18 atoms, 60 k-points, spin-polarised): 21 s on 16 vCPUs (Intel Xeon).", "r²SCAN+rVV10 relaxation, 2 runs (18 atoms): 19 s (60 k-points, 10 steps) and 22 s (240 k-points, 2 steps) on 16 vCPUs (Intel Xeon).", "r²SCAN+rVV10 single point with band energies, 2 runs (18 atoms, 60 k-points): 9 s (bands at 31 k-points) and 10 s (bands at 119 k-points) on 16 vCPUs.", "Together these used 22 vCPU-minutes."]}}